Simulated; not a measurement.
{"series": "Paramagnetic Ir on a cation's site, where that cation's formal charge and the defect's charge add to +6, with S = 3/2", "what_changes": "the host or the site, and with them perhaps the atom that holds the spin", "about": "These values are gathered from the members' own records, and the series may have further members that aren't given here. A pair of members is compared in the methods that have both. The methods disagree on it if two put it in opposite orders, each by more than any stated margin, and it's otherwise too close to tell if one is within that margin. Signs are counted likewise. A percentage is null where the mean size is within the margin. Agreement between methods doesn't show that they're right.", "quantities": [{"quantity": "the isotropic hyperfine coupling of ¹⁹³Ir, in MHz", "methods_and_checks": ["These are calculated by DFT in VASP, in HSE06, a dielectric-dependent PBE0, r²SCAN and PBEsol, all at HSE06's static structure, with no spin–orbit coupling. Even in the hybrids, a small isotropic part can be off by tens of per cent or more for that reason, as each record's tests on radicals show. Each cell has one k-point. For the same spin density a coupling goes as 1/S. Against measured couplings, HSE06's median error in size was 7% for nuclei other than transition-metal guests' own, which passed our check, and 39% for those, which missed it: d³ and d⁵ ions were too small, and the d⁷ and d⁸ ions of Co, Ni and Cu too large."], "members": [{"member": "Ir_Al(+3) in α-Al₂O₃", "note": "the PAW file's error in its metal's a is large", "HSE06": -71.6, "DD-PBE0": -84.7, "PBEsol": -44.4}, {"member": "Ir_Hf(+2) in monoclinic HfO₂", "note": "another state is close; the PAW file's error in its metal's a is large", "HSE06": -70.8, "DD-PBE0": -72.6, "PBEsol": -42.1}, {"member": "Ir_In(+3) in bixbyite In₂O₃", "note": "on site 1 of In's 2 kinds (6 O at a mean 2.18 Å in the crystal); the PAW file's error in its metal's a is large", "HSE06": -65.7, "DD-PBE0": -69.0, "PBEsol": -36.9}, {"member": "Ir_Ti(+2) in rutile TiO₂", "note": "the PAW file's error in its metal's a is large", "HSE06": -72.6, "DD-PBE0": -65.5, "PBEsol": -44.5}, {"member": "Ir_Ti(+2) in tetragonal SrTiO₃", "note": "its own record has a further note; the PAW file's error in its metal's a is large", "HSE06": -74.7, "DD-PBE0": -71.3, "PBEsol": -46.1}, {"member": "Ir_Zr(+2) in monoclinic ZrO₂", "note": "a small coupling of Zr is rough; the PAW file's error in its metal's a is large", "HSE06": -71.9, "DD-PBE0": -72.1, "PBEsol": -43.6}], "agreement": {"margin": 1.0, "all methods": {"on_each_member's_sign": {"agree": 6, "disagree": 0}, "on_each_pair's_order": {"agree": 5, "disagree": 4, "too_close_to_tell": 6}}, "DD-PBE0 against HSE06": {"on_each_member's_sign": {"agree": 6, "disagree": 0}, "on_each_pair's_order": {"agree": 5, "disagree": 4, "too_close_to_tell": 6}, "mean_difference": -1.32, "mean_absolute_difference_as_percent_of_the_mean_size": 6.8, "mean_absolute_difference_in_changes_between_members_as_percent_of_their_mean_size": 242.0}, "PBEsol against HSE06": {"on_each_member's_sign": {"agree": 6, "disagree": 0}, "on_each_pair's_order": {"agree": 11, "disagree": 0, "too_close_to_tell": 4}, "mean_difference": 28.3, "mean_absolute_difference_as_percent_of_the_mean_size": 39.7, "mean_absolute_difference_in_changes_between_members_as_percent_of_their_mean_size": 19.9}}}, {"quantity": "the net spin in the space that is nearer to the guest than to any other atom, in electrons", "methods_and_checks": ["These are calculated by DFT in VASP, in HSE06, a dielectric-dependent PBE0, r²SCAN and PBEsol, all at HSE06's static structure, with no spin–orbit coupling. Even in the hybrids, a small isotropic part can be off by tens of per cent or more for that reason, as each record's tests on radicals show. Each cell has one k-point. For the same spin density a coupling goes as 1/S. Against measured couplings, HSE06's median error in size was 7% for nuclei other than transition-metal guests' own, which passed our check, and 39% for those, which missed it: d³ and d⁵ ions were too small, and the d⁷ and d⁸ ions of Co, Ni and Cu too large."], "members": [{"member": "Ir_Al(+3) in α-Al₂O₃", "note": "the PAW file's error in its metal's a is large", "HSE06": 1.559, "DD-PBE0": 1.622, "r²SCAN": 1.442, "PBEsol": 1.341}, {"member": "Ir_Hf(+2) in monoclinic HfO₂", "note": "another state is close; the PAW file's error in its metal's a is large", "HSE06": 1.641, "DD-PBE0": 1.625, "r²SCAN": 1.539, "PBEsol": 1.44}, {"member": "Ir_In(+3) in bixbyite In₂O₃", "note": "on site 1 of In's 2 kinds (6 O at a mean 2.18 Å in the crystal); the PAW file's error in its metal's a is large", "HSE06": 1.641, "DD-PBE0": 1.632, "r²SCAN": 1.486, "PBEsol": 1.351}, {"member": "Ir_Ti(+2) in rutile TiO₂", "note": "the PAW file's error in its metal's a is large", "HSE06": 1.591, "DD-PBE0": 1.509, "r²SCAN": 1.47, "PBEsol": 1.351}, {"member": "Ir_Ti(+2) in tetragonal SrTiO₃", "note": "its own record has a further note; the PAW file's error in its metal's a is large", "HSE06": 1.606, "DD-PBE0": 1.554, "r²SCAN": 1.489, "PBEsol": 1.368}, {"member": "Ir_Zr(+2) in monoclinic ZrO₂", "note": "a small coupling of Zr is rough; the PAW file's error in its metal's a is large", "HSE06": 1.633, "DD-PBE0": 1.607, "r²SCAN": 1.534, "PBEsol": 1.434}], "agreement": {"margin": 0.02, "all methods": {"on_each_member's_sign": {"agree": 6, "disagree": 0}, "on_each_pair's_order": {"agree": 4, "disagree": 3, "too_close_to_tell": 8}}, "DD-PBE0 against HSE06": {"on_each_member's_sign": {"agree": 6, "disagree": 0}, "on_each_pair's_order": {"agree": 6, "disagree": 2, "too_close_to_tell": 7}, "mean_difference": -0.0203, "mean_absolute_difference_as_percent_of_the_mean_size": 2.6, "mean_absolute_difference_in_changes_between_members_as_percent_of_their_mean_size": 147.2}, "r²SCAN against HSE06": {"on_each_member's_sign": {"agree": 6, "disagree": 0}, "on_each_pair's_order": {"agree": 9, "disagree": 0, "too_close_to_tell": 6}, "mean_difference": -0.119, "mean_absolute_difference_as_percent_of_the_mean_size": 7.4, "mean_absolute_difference_in_changes_between_members_as_percent_of_their_mean_size": 57.4}, "PBEsol against HSE06": {"on_each_member's_sign": {"agree": 6, "disagree": 0}, "on_each_pair's_order": {"agree": 7, "disagree": 0, "too_close_to_tell": 8}, "mean_difference": -0.231, "mean_absolute_difference_as_percent_of_the_mean_size": 14.3, "mean_absolute_difference_in_changes_between_members_as_percent_of_their_mean_size": 100.9}}}]}